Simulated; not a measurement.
{"material": "P4₃2₁2 ZnP₂(001) on R-3c Fe₂O₃(10-11)", "family": "junctions of semiconductors and insulators", "design": {"substrate": "Fe2O3", "film": "ZnP2", "fit": 1}, "method": "One abrupt interface between two stoichiometric slabs in vacuum, at 0 K, with the film strained to the substrate. Indices are on the axes of each space group's standard setting. Each crystal was relaxed beforehand in r²SCAN+rVV10 in VASP. The learned potential PET-MAD ranked its faces and endings, and with D3 chose the arrangement, and but for magnetic metals and some other magnets set the film's thinning and inner displacements and each slab's far face, which DFT holds as they are. r²SCAN+rVV10 in our DFT code (PAW, 480 eV, dipole correction) relaxed up to 6 Å on each side of the interface, and the same atoms of each slab alone, for up to three pairs of endings. The values are those of the pair with the highest work of separation less the cost of its two cuts, which is the potential's less what the bare slabs gain in DFT. Band edges are those of the unstrained bulk crystals in HSE06, plus any spin–orbit shift from r²SCAN in VASP, lined up by the atoms' potentials in each slab's middle, and followed to the interface along any field there.", "check_against_measurements": {"summary": "The valence offsets were compared with published measurements on 103 pairs, whatever face was measured, and the conduction offsets on 40, many of them derived from measured gaps. They were 0.91 and 0.93 eV off (root mean square). Half of the valence offsets were within 0.38 eV, but 19 missed by over 1 eV, and the worst by 3.9 eV. Sorted afterwards, those with a face that is said to be made neutral by a partly filled plane, or with a warning of a field, did no better than predicting no change, and those with a gap of over 6 eV were about 1.2 eV off. The work and the dipole are unchecked. About a fifth of the library was added after this comparison: most of its magnets, ordered alloys and semimetals, every crystal of over 24 atoms, and those with Pr, Nd or a noble gas.", "properties": {"valence offset": {"bar": "missed, with a mean error in a change of 0.92 eV, against a bar of 0.35 and 1.76 for predicting no change", "least_change_taken_as_resolved": "0.95 eV"}, "conduction offset": {"bar": "missed, with a mean error in a change of 0.70 eV, against a bar of 0.35 and 1.42 for predicting no change", "least_change_taken_as_resolved": "0.95 eV"}}}, "known_limit": "Our DFT code often warns that a k-mesh, which is shifted off Γ, lacks the crystal's symmetry. For 107 bulk crystals with that warning, the HSE06 gaps were within 0.1 eV of VASP's. Its effect on the slabs is untested.", "warnings": ["HSE06 can miss a magnet's gap by over 1 eV. It makes those of iron(III)'s and chromium(III)'s oxides too wide, and those of manganese(II)'s compounds too narrow.", "Nothing tests how far the two crystals would react in time, or whether this interface could be grown. Other faces, endings or oxygen contents can give very different values."], "substrate": {"formula": "Fe2O3", "space_group": "R-3c", "lattice_lengths_A": [4.993, 4.993, 13.698], "face": "(10-11)", "cells_in_the_ending": 1, "outer_planes_before_relaxing": "O, Fe at 0.4 Å, O at 0.8 Å, Fe at 1.2 Å", "on_the_relaxed_bare_face": "each element's outermost atom lies at a depth of 0.0 Å for O and 0.7 Å for Fe", "space_group_note": "The group is that without the spins. The cell was relaxed in a magnetic order of lower symmetry.", "hse06_gap_eV": 3.44, "r2scan_rvv10_gap_without_spin_orbit_coupling_eV": 1.54, "spin_orbit_coupling_included": false, "bare_ionisation_energy_eV": 7.53, "bare_electron_affinity_eV": 4.09}, "film": {"formula": "ZnP2", "space_group": "P4_32_12", "lattice_lengths_A": [5.037, 5.037, 18.366], "face": "(001)", "cells_in_the_ending": 1, "outer_planes_before_relaxing": "ZnP, P₂ at 1.4 Å, ZnP at 2.7 Å", "on_the_relaxed_bare_face": "each element's outermost atom lies at a depth of 0.0 Å for P and 0.4 Å for Zn", "note": "The lattice lengths are the unstrained crystal's, and the bare levels the strained film's.", "hse06_gap_eV": 2.12, "r2scan_rvv10_gap_without_spin_orbit_coupling_eV": 1.59, "spin_orbit_coupling_included": true, "bare_ionisation_energy_eV": 5.33, "bare_electron_affinity_eV": 3.21}, "fit": "2 cells of ZnP₂(001) on 2 of Fe₂O₃(10-11), with [100] along [1-210], in 47.8 Å² and 158 atoms; the film is strained by −0.9% and −4.9% in the plane and +2.2% along its normal", "values": {"valence_offset_eV": 1.74, "conduction_offset_eV": 0.42, "work_of_separation_J_per_m2": 0.94, "shortest_distance_across_A": 2.0, "interface_dipole_eV": -0.46, "alignment": "staggered (type II), with the lower conduction edge in Fe₂O₃ and the higher valence edge in ZnP₂"}, "standard_errors": {}, "definitions": {"valence_offset_eV": "The film's valence edge less the substrate's.", "conduction_offset_eV": "The film's conduction edge less the substrate's.", "work_of_separation_J_per_m2": "The energy to part the interface into two relaxed slabs, with the film still strained.", "shortest_distance_across_A": "The shortest distance between an atom of the substrate and one of the film.", "interface_dipole_eV": "How far joining raises the film's levels against the substrate's, from where a common vacuum level puts them."}, "search": ["the learned potential PET-MAD, with D3's dispersion, relaxed 32 placings, and has a work of separation of 1.03 J/m² for this one", "Fe₂O₃ ends, before relaxing and in one cell of its face, in O, Fe at 0.4 Å, O at 0.8 Å, Fe at 1.2 Å", "ZnP₂ ends, before relaxing and in one cell of its face, in ZnP, P₂ at 1.4 Å, ZnP at 2.7 Å", "ZnP₂ is chiral, and the search may have laid it in either hand", "the potential has no spin, and was given Ga in place of Fe"], "other_endings": [], "bonding": "shortest distance across 2.00 Å (Zn–O, the film's atom first); contacts within 1.17 times their covalent radii and 0.7 Å of both atoms' shortest: Zn–O 4.2 per nm² at 2.00–2.02 Å, P–Fe 4.2 per nm² at 2.47–2.56 Å", "magnetism": ["bulk Fe₂O₃ is antiferromagnetic, with 3.9 µB on Fe, which came lowest from 10 collinear starts in VASP's r²SCAN before it was relaxed, by 102 meV for each magnetic atom; longer and non-collinear orders weren't tried, and the real crystal's may differ", "in our DFT code's spheres, which differ from VASP's, its magnetic atoms nearest the interface have 3.4 to 3.6 µB on Fe, against 3.4 to 3.5 µB on Fe at the bare face; inside the slab they have 3.6 to 3.7 µB on Fe", "Fe₂O₃'s cells are counted as magnetic ones, and its slab's moments needn't cancel", "with spins started as in the bulk, the joined cell has 0.0 µB, and its parts 0.0"], "moments_of_the_structures_atoms_bohr_magnetons": [-0.02, 3.4, -0.12, -3.48, -0.01, 0.13, -3.66, 0.0, 3.6, 0.04, 0.03, 3.68, 0.02, -3.68, -0.0, 0.0, -3.65, 0.0, 3.69, -0.0, 0.0, 3.69, 0.0, -3.69, 0.0, 0.0, -3.69, 0.0, 3.69, -0.0, 0.0, 3.69, -0.0, -3.69, 0.0, -0.0, -3.69, -0.01, 3.68, -0.01, -0.0, 3.7, 0.0, -3.65, -0.03, -0.01, -3.68, 0.02, 3.6, -0.1, 0.0, 3.56, 0.2, -3.56, 0.05, -0.02, 3.4, -0.12, -3.48, -0.01, 0.13, -3.66, 0.0, 3.6, 0.04, 0.03, 3.68, 0.02, -3.68, -0.0, 0.0, -3.65, 0.0, 3.69, -0.0, 0.0, 3.69, 0.0, -3.69, -0.0, -0.0, -3.69, 0.0, 3.69, 0.0, -0.0, 3.69, 0.0, -3.69, -0.0, 0.0, -3.69, -0.0, 3.68, 0.0, 0.0, 3.68, -0.03, -3.69, -0.02, -0.03, -3.65, 0.02, 3.55, 0.0, -0.01, 3.51, 0.12, -3.36, 0.04, -0.0, -0.0, 0.0, -0.0, -0.0, -0.0, -0.0, -0.0, -0.0, -0.0, -0.0, -0.0, -0.0, -0.0, -0.0, -0.0, -0.0, -0.0, -0.0, -0.01, -0.0, -0.01, -0.03, -0.0, -0.0, -0.0, 0.0, -0.0, -0.0, -0.0, -0.0, -0.0, -0.0, -0.0, -0.0, -0.0, -0.0, -0.0, -0.0, -0.0, -0.0, -0.0, -0.0, -0.01, -0.0, -0.02, -0.08, -0.0], "structure": {"cell_A": [[4.993, 0.0, 0.0], [0.0, 9.576, 0.0], [0.0, 0.0, 53.76]], "symbols": "O Fe O Fe O O Fe O Fe O O Fe O Fe O O Fe O Fe O O Fe O Fe O O Fe O Fe O O Fe O Fe O O Fe O Fe O O Fe O Fe O O Fe O Fe O O Fe O Fe O O Fe O Fe O O Fe O Fe O O Fe O Fe O O Fe O Fe O O Fe O Fe O O Fe O Fe O O Fe O Fe O O Fe O Fe O O Fe O Fe O O Fe O Fe O O Fe O Fe O Zn P P P P Zn Zn P P P P Zn Zn P P P P Zn Zn P P P P Zn Zn P P P P Zn Zn P P P P Zn Zn P P P P Zn Zn P P P P Zn", "substrate_atoms": 110, "positions_from_the_learned_potential_A": [[1.43, 3.45, 6.54], [4.92, 2.82, 7.3], [3.7, 1.43, 7.4], [4.68, 9.39, 7.74], [4.02, 4.34, 8.03], [0.79, 2.04, 8.85], [2.46, 1.18, 8.94], [1.39, 4.58, 9.5], [0.0, 3.21, 10.08], [3.24, 2.47, 10.27], [1.72, 0.17, 10.74], [2.49, 4.23, 11.1], [1.02, 2.84, 11.61], [2.5, 1.47, 11.97], [4.23, 0.7, 12.33], [3.26, 3.25, 12.8], [4.99, 2.48, 13.16], [1.53, 1.1, 13.6], [2.5, 4.51, 14.03], [0.77, 3.75, 14.39], [4.23, 1.5, 14.87], [2.5, 0.74, 15.23], [3.46, 4.15, 15.66], [0.0, 2.77, 16.1], [1.73, 2.01, 16.46], [0.77, 4.55, 16.93], [2.5, 3.79, 17.29], [4.03, 2.41, 17.72], [2.5, 1.03, 18.16], [0.77, 0.26, 18.52], [1.73, 2.81, 18.99], [4.99, 2.04, 19.35], [3.46, 0.66, 19.78], [2.5, 4.07, 20.22], [4.23, 3.31, 20.58], [0.77, 1.06, 21.05], [2.5, 0.3, 21.41], [1.53, 3.71, 21.85], [0.0, 2.33, 22.28], [3.26, 1.56, 22.64], [4.23, 4.11, 23.11], [2.48, 3.38, 23.48], [1.0, 2.01, 23.88], [2.53, 0.64, 24.25], [1.69, 4.63, 24.78], [3.31, 2.39, 25.17], [0.04, 1.6, 25.48], [1.51, 0.22, 25.79], [2.53, 3.57, 26.5], [0.93, 2.68, 26.78], [4.26, 0.59, 27.26], [4.6, 4.96, 27.75], [3.73, 3.33, 28.08], [0.23, 1.92, 28.37], [1.89, 0.91, 28.79], [3.92, 8.24, 6.54], [2.43, 7.61, 7.3], [1.21, 6.22, 7.4], [2.18, 4.6, 7.74], [1.52, 9.13, 8.03], [3.29, 6.83, 8.85], [4.96, 5.97, 8.94], [3.89, 9.36, 9.5], [2.5, 8.0, 10.08], [0.74, 7.26, 10.27], [4.21, 4.96, 10.74], [4.99, 9.02, 11.1], [3.51, 7.63, 11.61], [0.0, 6.26, 11.97], [1.73, 5.49, 12.33], [0.77, 8.04, 12.8], [2.5, 7.27, 13.16], [4.03, 5.89, 13.6], [0.0, 9.3, 14.03], [3.26, 8.54, 14.39], [1.73, 6.29, 14.87], [4.99, 5.53, 15.23], [0.96, 8.94, 15.66], [2.5, 7.56, 16.1], [4.23, 6.79, 16.46], [3.26, 9.34, 16.93], [4.99, 8.57, 17.29], [1.53, 7.19, 17.72], [0.0, 5.81, 18.16], [3.26, 5.05, 18.52], [4.23, 7.59, 18.99], [2.5, 6.83, 19.35], [0.96, 5.45, 19.78], [0.0, 8.86, 20.22], [1.73, 8.1, 20.58], [3.26, 5.85, 21.05], [4.99, 5.09, 21.41], [4.03, 8.5, 21.85], [2.5, 7.12, 22.28], [0.77, 6.35, 22.64], [1.73, 8.9, 23.11], [0.02, 8.13, 23.43], [3.49, 6.76, 23.89], [4.98, 5.38, 24.33], [4.23, 9.39, 24.7], [0.74, 7.1, 25.16], [2.49, 6.42, 25.43], [3.85, 5.08, 26.01], [4.96, 8.43, 26.33], [3.24, 7.65, 26.77], [1.41, 5.24, 27.53], [2.45, 9.49, 27.35], [1.03, 8.16, 27.82], [2.11, 6.77, 28.33], [3.63, 5.94, 29.03], [0.02, 2.1, 46.85], [3.38, 5.27, 47.22], [4.4, 4.01, 45.78], [2.0, 6.31, 45.84], [1.05, 4.83, 44.58], [2.72, 3.2, 44.38], [0.3, 5.65, 42.55], [3.59, 2.47, 42.37], [2.03, 1.61, 41.16], [4.49, 4.0, 41.1], [2.93, 4.86, 39.9], [1.23, 3.25, 39.72], [3.81, 5.6, 37.87], [0.51, 2.43, 37.66], [4.59, 3.95, 36.42], [2.1, 1.53, 36.45], [3.01, 3.04, 35.22], [1.31, 4.65, 35.03], [3.73, 2.21, 33.17], [0.43, 5.39, 33.05], [2.05, 6.23, 31.95], [4.54, 3.86, 31.74], [1.06, 3.02, 30.49], [2.88, 4.64, 30.34], [0.02, 6.88, 46.85], [3.38, 0.49, 47.22], [4.4, 8.8, 45.78], [2.0, 1.52, 45.84], [1.05, 0.04, 44.58], [2.72, 7.99, 44.38], [0.3, 0.86, 42.55], [3.59, 7.26, 42.37], [2.03, 6.4, 41.16], [4.49, 8.79, 41.1], [2.93, 0.08, 39.9], [1.23, 8.04, 39.72], [3.81, 0.81, 37.87], [0.51, 7.22, 37.66], [4.59, 8.73, 36.42], [2.1, 6.32, 36.45], [3.01, 7.85, 35.21], [1.29, 9.46, 34.98], [3.8, 7.07, 33.16], [0.38, 0.56, 32.94], [1.94, 1.56, 31.87], [4.53, 8.62, 31.53], [1.21, 7.62, 30.56], [2.58, 9.52, 30.37]], "relaxed_positions_A": [[1.43, 3.45, 6.54], [4.92, 2.82, 7.3], [3.7, 1.43, 7.4], [4.68, 9.39, 7.74], [4.02, 4.34, 8.03], [0.79, 2.04, 8.85], [2.46, 1.18, 8.94], [1.39, 4.58, 9.5], [0.0, 3.21, 10.08], [3.24, 2.47, 10.27], [1.72, 0.17, 10.74], [2.49, 4.23, 11.1], [1.02, 2.84, 11.61], [2.5, 1.47, 11.97], [4.23, 0.7, 12.33], [3.26, 3.25, 12.8], [4.99, 2.48, 13.16], [1.53, 1.1, 13.6], [2.5, 4.51, 14.03], [0.77, 3.75, 14.39], [4.23, 1.5, 14.87], [2.5, 0.74, 15.23], [3.46, 4.15, 15.66], [0.0, 2.77, 16.1], [1.73, 2.01, 16.46], [0.77, 4.55, 16.93], [2.5, 3.79, 17.29], [4.03, 2.41, 17.72], [2.5, 1.03, 18.16], [0.77, 0.26, 18.52], [1.73, 2.81, 18.99], [4.99, 2.04, 19.35], [3.46, 0.66, 19.78], [2.5, 4.07, 20.22], [4.23, 3.31, 20.58], [0.77, 1.06, 21.05], [2.5, 0.3, 21.41], [1.53, 3.71, 21.85], [0.0, 2.33, 22.28], [3.26, 1.56, 22.64], [4.23, 4.11, 23.11], [2.48, 3.38, 23.51], [0.97, 1.99, 23.89], [2.51, 0.61, 24.29], [1.7, 4.6, 24.77], [3.3, 2.39, 25.19], [0.01, 1.58, 25.5], [1.51, 0.2, 25.84], [2.53, 3.57, 26.54], [0.95, 2.67, 26.78], [4.23, 0.58, 27.29], [4.65, 4.9, 27.78], [3.76, 3.25, 28.09], [0.2, 1.89, 28.37], [1.79, 0.88, 28.79], [3.92, 8.24, 6.54], [2.43, 7.61, 7.3], [1.21, 6.22, 7.4], [2.18, 4.6, 7.74], [1.52, 9.13, 8.03], [3.29, 6.83, 8.85], [4.96, 5.97, 8.94], [3.89, 9.36, 9.5], [2.5, 8.0, 10.08], [0.74, 7.26, 10.27], [4.21, 4.96, 10.74], [4.99, 9.02, 11.1], [3.51, 7.63, 11.61], [0.0, 6.26, 11.97], [1.73, 5.49, 12.33], [0.77, 8.04, 12.8], [2.5, 7.27, 13.16], [4.03, 5.89, 13.6], [0.0, 9.3, 14.03], [3.26, 8.54, 14.39], [1.73, 6.29, 14.87], [4.99, 5.53, 15.23], [0.96, 8.94, 15.66], [2.5, 7.56, 16.1], [4.23, 6.79, 16.46], [3.26, 9.34, 16.93], [4.99, 8.57, 17.29], [1.53, 7.19, 17.72], [0.0, 5.81, 18.16], [3.26, 5.05, 18.52], [4.23, 7.59, 18.99], [2.5, 6.83, 19.35], [0.96, 5.45, 19.78], [0.0, 8.86, 20.22], [1.73, 8.1, 20.58], [3.26, 5.85, 21.05], [4.99, 5.09, 21.41], [4.03, 8.5, 21.85], [2.5, 7.12, 22.28], [0.77, 6.35, 22.64], [1.73, 8.9, 23.11], [0.01, 8.12, 23.47], [3.45, 6.75, 23.9], [4.97, 5.35, 24.38], [4.22, 9.4, 24.69], [0.74, 7.12, 25.16], [2.48, 6.39, 25.5], [3.92, 5.06, 26.03], [4.94, 8.41, 26.38], [3.25, 7.62, 26.8], [1.47, 5.26, 27.46], [2.45, 9.43, 27.41], [1.01, 8.08, 27.84], [2.12, 6.73, 28.42], [3.66, 5.87, 29.04], [0.03, 2.12, 46.89], [3.4, 5.3, 47.26], [4.41, 4.04, 45.83], [2.01, 6.34, 45.88], [1.06, 4.86, 44.62], [2.74, 3.23, 44.43], [0.31, 5.67, 42.59], [3.6, 2.5, 42.41], [2.05, 1.64, 41.21], [4.5, 4.03, 41.14], [2.95, 4.89, 39.94], [1.25, 3.28, 39.76], [3.83, 5.62, 37.91], [0.53, 2.46, 37.7], [4.61, 3.97, 36.47], [2.11, 1.56, 36.5], [3.03, 3.06, 35.25], [1.34, 4.68, 35.07], [3.76, 2.2, 33.22], [0.43, 5.41, 33.08], [2.04, 6.24, 31.97], [4.56, 3.86, 31.78], [1.07, 3.02, 30.5], [2.87, 4.64, 30.41], [0.03, 6.91, 46.89], [3.4, 0.51, 47.26], [4.41, 8.82, 45.83], [2.01, 1.55, 45.88], [1.06, 0.07, 44.62], [2.74, 8.02, 44.43], [0.31, 0.89, 42.59], [3.6, 7.28, 42.41], [2.05, 6.43, 41.21], [4.5, 8.82, 41.14], [2.95, 0.1, 39.94], [1.25, 8.07, 39.76], [3.83, 0.84, 37.91], [0.53, 7.25, 37.7], [4.61, 8.76, 36.47], [2.11, 6.35, 36.5], [3.03, 7.87, 35.25], [1.31, 9.48, 35.02], [3.79, 7.09, 33.19], [0.41, 0.54, 32.94], [1.97, 1.56, 31.88], [4.54, 8.65, 31.52], [1.21, 7.61, 30.55], [2.61, 9.52, 30.38]], "largest_force_eV_per_A": 0.061}, "run_times": ["structure search with the learned potential PET-MAD and D3 (158 atoms): 324 s on 16 vCPUs (AMD EPYC).", "r²SCAN+rVV10 potentials and edges of a bulk crystal in our DFT code, 2 runs (10 to 24 atoms): 7 to 8 s each on 16 vCPUs (AMD EPYC).", "HSE06 band edges of a bulk crystal in our DFT code (10 atoms): 16 s on 16 vCPUs (AMD EPYC).", "HSE06 band edges of a bulk crystal in our DFT code (24 atoms): 18 s on 60 vCPUs (AMD EPYC).", "r²SCAN+rVV10 relaxation of a slab in our DFT code, 3 runs (48 to 158 atoms): 60 to 1,441 s each on 16 vCPUs (Intel Xeon).", "r²SCAN+rVV10 single point of a slab in our DFT code, 3 runs (48 to 158 atoms): 27 to 399 s each on 16 vCPUs (Intel Xeon)."]}